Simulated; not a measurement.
{"property": "energy of slip along a plane", "host": "CdSe", "host_structure": "wurtzite", "slip": "slip by 1/3[-1 -1 2 3] on (1 1 -2 2)", "series": ["The slip by 1/3[-1 -1 2 3] on (1 1 -2 2) in wurtzite crystals", "Slip in wurtzite CdSe"], "definition": "It's the generalised stacking-fault energy: the excess over the perfect crystal, for each unit of area, as the crystal above a plane slips on that below. Its highest value is the unstable fault energy, and isn't a dislocation's Peierls barrier. On the straight path the atoms and the cell relax only along the normal. On the free path they also relax sideways, at right angles to the vector. No atom relaxes along the vector, and the plane keeps its smallest cell, so a lower route may exist. Where the plane has unlike gaps between its layers of atoms, the curve is for one of them, which the structure shows.", "method": "r²SCAN, with plane waves and PAW, in a leaning periodic cell of 48 atoms with no vacuum, and one slip plane in its 22 Å. The learned potential PET-MAD mapped 187 shifts, up to 2.9 Å to either side of the straight path. Its lowest route gave the free path's starts. The plane waves faded out smoothly about a cutoff of 450 eV, with Gaussian smearing of 0.05 eV, and energies are taken to zero width. It was relaxed on 4×3×1 k-points, and its energy is on 6×6×1. The DFT code's search for lower electronic states ran on each final structure, and included magnetic ones. HSE06, PBEsol and LDA repeated the highest points as single points on r²SCAN's structures, at 300, 300 and 300 eV. The structures were scaled by 0.992 for PBEsol and 0.980 for LDA, which brings the pure host to that functional's own volume. HSE06 took the coarser mesh, and its energies add r²SCAN's change from that to the finer one. There is no spin–orbit coupling, and no vibration or temperature. Neighbours are listed out to 3.24 Å, or to 1.22 times the nearest one's distance if that is more.", "known_errors": "The energy of slip hasn't been checked against measurements. Cells half as long again moved six curves' tops by 0.3% on average. A search on a wider grid, with about four times the points, found no lower unbroken path for any of 20 curves drawn at random.", "geometry_r2SCAN": {"vector_in_the_printed_cells_ang": [0.0, 8.303, 0.0], "its_length_ang": 8.303, "gap_between_the_atomic_planes_ang": 1.391}, "straight_path": {"highest_energy_mJ_per_m2": {"r2SCAN": 862, "HSE06": 832, "PBEsol": 865, "LDA": 964}, "agreement": "The methods agree on the sign. They span 132, or 15% of their mean size.", "its_share_of_the_vector": 0.75, "steepest_slope_r2SCAN_GPa": 7.17, "curve_r2SCAN": {"share_of_the_vector": [0.062, 0.125, 0.188, 0.25, 0.312, 0.375, 0.438, 0.5, 0.562, 0.625, 0.688, 0.75, 0.812, 0.875, 0.938], "energy_mJ_per_m2": [204, 429, 576, 642, 595, 447, 297, 413, 611, 743, 832, 862, 799, 594, 253], "restoring_stress_GPa": [5.17, 3.5, 2.15, 0.27, -2.08, -3.34, -1.22, 4.3, 3.1, 2.11, 1.26, -0.22, -2.39, -5.5, -7.16], "expansion_along_the_normal_ang": [0.16, 0.34, 0.44, 0.47, 0.4, 0.28, 0.17, 0.28, 0.49, 0.64, 0.72, 0.76, 0.65, 0.4, 0.16], "gap_on_the_mesh_eV": [1.54, 1.24, 1.08, 1.03, 1.07, 1.28, 1.6, 1.55, 1.25, 1.05, 0.97, 0.95, 1.0, 1.17, 1.54], "shortest_distance_across_the_plane_ang": ["Cd–Se 2.49", "Cd–Se 2.48", "Cd–Se 2.48", "Cd–Se 2.48", "Cd–Se 2.49", "Cd–Se 2.51", "Cd–Se 2.63", "Cd–Se 2.56", "Cd–Se 2.51", "Cd–Se 2.49", "Cd–Se 2.49", "Cd–Se 2.50", "Cd–Se 2.49", "Cd–Se 2.47", "Cd–Se 2.47"]}, "at_the_highest_point_r2SCAN": {"on_the_coarser_mesh_mJ_per_m2": 862, "nearest_inequivalent_atoms": [{"element": "Cd", "height_ang": -2.75, "neighbours_ang": "1 Se at 2.664, 1 Se at 2.669, 1 Se at 2.696, 1 Se at 2.719", "bader_charge_e": 0.82}, {"element": "Se", "height_ang": -1.35, "neighbours_ang": "1 Cd at 2.617, 1 Cd at 2.664, 1 Cd at 2.669", "bader_charge_e": -0.87}, {"element": "Cd", "height_ang": -1.24, "neighbours_ang": "1 Se at 2.495, 1 Se at 2.532, 1 Se at 2.617", "bader_charge_e": 0.77}, {"element": "Se", "height_ang": 1.24, "neighbours_ang": "1 Cd at 2.495, 1 Cd at 2.577, 1 Cd at 2.632", "bader_charge_e": -0.83}, {"element": "Cd", "height_ang": 1.55, "neighbours_ang": "1 Se at 2.632, 1 Se at 2.638, 1 Se at 2.643", "bader_charge_e": 0.86}, {"element": "Se", "height_ang": 2.9, "neighbours_ang": "1 Cd at 2.638, 1 Cd at 2.643, 2 Cd at 2.676", "bader_charge_e": -0.8}], "cell_ang": [[7.517, 0.0, 0.0], [0.0, 8.303, 0.0], [0.0, 0.919, 22.957]], "atoms_ang": ["Se 5.011 2.272 0.821", "Se 6.264 6.423 0.821", "Cd 1.253 7.172 1.297", "Cd 2.506 3.020 1.297", "Se 1.253 1.137 2.702", "Se 2.506 5.289 2.702", "Cd 5.011 6.037 3.110", "Cd 6.264 1.886 3.110", "Se 5.011 8.306 4.497", "Se 6.264 4.154 4.497", "Cd 1.253 4.903 5.032", "Cd 2.506 0.752 5.032", "Se 1.253 7.171 6.436", "Se 2.506 3.020 6.436", "Cd 5.011 3.769 6.763", "Cd 6.264 7.920 6.763", "Se 5.011 6.037 8.162", "Se 6.264 1.886 8.162", "Cd 1.253 2.635 8.819", "Cd 2.506 6.786 8.819", "Se 1.253 4.903 10.226", "Se 2.506 0.752 10.226", "Cd 5.011 1.500 10.328", "Cd 6.264 5.652 10.328", "Se 5.011 1.693 12.815", "Se 6.264 5.844 12.815", "Cd 1.253 6.593 13.117", "Cd 2.506 2.442 13.117", "Se 1.253 8.861 14.474", "Se 2.506 4.710 14.474", "Cd 5.011 5.459 15.035", "Cd 6.264 1.308 15.035", "Se 5.011 7.727 16.424", "Se 6.264 3.576 16.424", "Cd 1.253 4.325 16.808", "Cd 2.506 8.476 16.808", "Se 1.253 6.593 18.215", "Se 2.506 2.442 18.215", "Cd 5.011 3.190 18.711", "Cd 6.264 7.342 18.711", "Se 5.011 5.459 20.097", "Se 6.264 1.307 20.097", "Cd 1.253 2.056 20.532", "Cd 2.506 6.207 20.532", "Se 1.253 4.324 21.938", "Se 2.506 8.476 21.938", "Cd 5.011 0.922 22.391", "Cd 6.264 5.073 22.391"]}}, "free_path": {"highest_energy_mJ_per_m2": {"r2SCAN": 779, "HSE06": 751, "PBEsol": 780, "LDA": 878}, "agreement": "The methods agree on the sign. They span 127, or 16% of their mean size.", "its_share_of_the_vector": 0.73, "curve_r2SCAN": {"share_of_the_vector": [0.062, 0.125, 0.188, 0.25, 0.312, 0.375, 0.438, 0.5, 0.562, 0.625, 0.688, 0.73, 0.75, 0.812, 0.875, 0.938], "energy_mJ_per_m2": [179, 394, 534, 608, 576, 439, 276, 341, 566, 690, 762, 779, 776, 718, 547, 239], "restoring_stress_GPa": [4.82, 3.32, 2.14, 0.52, -1.75, -3.27, -2.14, 4.68, 3.21, 1.82, 0.91, 0.04, -0.4, -1.94, -4.81, -6.81], "expansion_along_the_normal_ang": [0.1, 0.27, 0.35, 0.39, 0.35, 0.26, 0.21, 0.3, 0.5, 0.62, 0.69, 0.73, 0.73, 0.64, 0.38, 0.16], "move_to_the_side_ang": [0.0, 0.0, 0.0, 0.0, 0.0, 0.0, 0.0, 0.0, 0.0, 0.0, 0.0, 0.0, 0.0, 0.01, 0.0, 0.0], "gap_on_the_mesh_eV": [1.59, 1.33, 1.15, 1.07, 1.08, 1.26, 1.57, 1.57, 1.16, 0.92, 0.83, 0.85, 0.87, 0.98, 1.13, 1.54], "shortest_distance_across_the_plane_ang": ["Cd–Se 2.53", "Cd–Se 2.51", "Cd–Se 2.51", "Cd–Se 2.52", "Cd–Se 2.52", "Cd–Se 2.52", "Cd–Se 2.59", "Cd–Se 2.54", "Cd–Se 2.51", "Cd–Se 2.52", "Cd–Se 2.53", "Cd–Se 2.54", "Cd–Se 2.54", "Cd–Se 2.54", "Cd–Se 2.49", "Cd–Se 2.48"]}, "at_the_highest_point_r2SCAN": {"on_the_coarser_mesh_mJ_per_m2": 779, "nearest_inequivalent_atoms": [{"element": "Cd", "height_ang": -2.61, "neighbours_ang": "1 Se at 2.587, 1 Se at 2.687, 2 Se at 2.715", "bader_charge_e": 0.81}, {"element": "Cd", "height_ang": -1.25, "neighbours_ang": "1 Se at 2.541, 1 Se at 2.561, 1 Se at 2.590", "bader_charge_e": 0.78}, {"element": "Se", "height_ang": -1.13, "neighbours_ang": "2 Cd at 2.587, 1 Cd at 2.716", "bader_charge_e": -0.82}, {"element": "Se", "height_ang": 1.25, "neighbours_ang": "1 Cd at 2.541, 1 Cd at 2.547, 1 Cd at 2.612", "bader_charge_e": -0.82}, {"element": "Cd", "height_ang": 1.8, "neighbours_ang": "1 Se at 2.547, 1 Se at 2.618, 1 Se at 2.688", "bader_charge_e": 0.83}, {"element": "Se", "height_ang": 3.03, "neighbours_ang": "1 Cd at 2.616, 1 Cd at 2.648, 1 Cd at 2.664, 1 Cd at 2.688", "bader_charge_e": -0.8}], "cell_ang": [[7.517, 0.0, 0.0], [0.0, 8.303, 0.0], [-0.002, 0.752, 22.927]], "atoms_ang": ["Se 5.010 2.272 0.848", "Se 6.264 6.423 0.848", "Cd 1.251 7.172 1.319", "Cd 2.506 3.020 1.319", "Se 1.265 1.137 2.724", "Se 2.492 5.289 2.724", "Cd 5.001 6.037 3.140", "Cd 6.273 1.886 3.140", "Se 5.004 8.306 4.531", "Se 6.270 4.154 4.531", "Cd 1.254 4.903 5.045", "Cd 2.503 0.752 5.045", "Se 1.294 7.171 6.460", "Se 2.463 3.020 6.460", "Cd 4.976 3.769 6.793", "Cd 6.298 7.920 6.793", "Se 4.997 6.037 8.198", "Se 6.277 1.886 8.198", "Cd 1.287 2.635 8.845", "Cd 2.470 6.786 8.845", "Se 1.494 4.903 10.325", "Se 2.264 0.752 10.325", "Cd 4.741 1.500 10.211", "Cd 6.535 5.652 10.210", "Se 5.219 1.527 12.706", "Se 6.050 5.678 12.704", "Cd 0.901 6.427 13.268", "Cd 2.848 2.276 13.262", "Se 1.371 8.695 14.484", "Se 2.382 4.544 14.483", "Cd 4.869 5.293 15.002", "Cd 6.401 1.141 15.002", "Se 5.068 7.561 16.378", "Se 6.202 3.410 16.378", "Cd 1.187 4.159 16.832", "Cd 2.566 8.310 16.833", "Se 1.277 6.427 18.219", "Se 2.475 2.275 18.219", "Cd 4.985 3.024 18.690", "Cd 6.285 7.176 18.690", "Se 5.019 5.293 20.082", "Se 6.251 1.141 20.082", "Cd 1.239 1.890 20.534", "Cd 2.513 6.041 20.534", "Se 1.260 4.158 21.935", "Se 2.493 8.310 21.935", "Cd 5.000 0.756 22.382", "Cd 6.270 4.907 22.382"]}}, "perfect_crystal_r2SCAN": {"space_group": "P6_3mc (186)", "unstrained_cell_to_which_the_indices_refer": {"a_ang": 4.34, "b_ang": 4.34, "c_ang": 7.078, "alpha": 90.0, "beta": 90.0, "gamma": 120.0}, "bulk_modulus_at_fixed_shape_and_sites_GPa": 51, "unstrained_gap_eV": 1.11, "atoms": [{"element": "Se", "neighbours_ang": "3 Cd at 2.655, 1 Cd at 2.661", "bader_charge_e": -0.83}, {"element": "Cd", "neighbours_ang": "3 Se at 2.655, 1 Se at 2.661", "bader_charge_e": 0.83}]}, "run_times": ["r²SCAN relaxation of the perfect crystal, in the DFT code (4 atoms): 20 s on 8 vCPUs (AMD EPYC).", "a search of paths of slip on the learned potential PET-MAD (28 atoms): 101 s on 16 vCPUs (AMD EPYC).", "r²SCAN single points of the perfect crystal, in the DFT code (48 atoms): 145 s on 8 vCPUs (Intel Xeon).", "r²SCAN relaxations and single points along a slip, in the DFT code, 31 runs (48 atoms): 224 to 722 s each on 16 vCPUs (AMD EPYC, AMD EPYC 9755, Intel Xeon, Intel Xeon 6975P-C, Intel Xeon Platinum 8488C).", "HSE06 single points on r²SCAN's structures, in the DFT code (48 atoms): 930 s on 16 vCPUs (Intel Xeon 6975P-C).", "PBEsol search for the perfect crystal's volume, in the DFT code (4 atoms): 10 s on 8 vCPUs (Intel Xeon).", "PBEsol single points on r²SCAN's structures, in the DFT code (48 atoms): 324 s on 16 vCPUs (Intel Xeon 6975P-C).", "LDA search for the perfect crystal's volume, in the DFT code (4 atoms): 13 s on 8 vCPUs (Intel Xeon).", "LDA single points on r²SCAN's structures, in the DFT code (48 atoms): 213 s on 16 vCPUs (Intel Xeon)."]}